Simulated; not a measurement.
{"material": "amorphous Si₄₉Al₃₉Mg₁₂ oxide", "family": "silicate, aluminate and oxynitride glasses", "design": {"Al": 39, "Mg": 12, "Sr": 0, "La": 0, "Y": 0, "Sc": 0, "Ta": 0, "Ti": 0, "nitrogen": 0}, "nominal_atomic_percent": {"Si": 18.25, "Al": 14.53, "Mg": 4.47, "O": 62.76}, "method": "One small cell of this glass, which a learned potential quenched from the melt. r²SCAN in the DFT code relaxed the atoms without spin, in a cell whose volume the potential had set, and HSE06 was run on the result. A gap lies between a cell's highest filled and lowest empty levels at Γ, so tail and defect states count. The formation energy is from the elements' crystals and O₂ and N₂ molecules, with no correction. The quench is many orders of magnitude faster than any real melt's, and the glass has no hydrogen or pores, so a deposited film may be denser or lighter. This composition may crystallise or unmix when it is really melted.", "check_against_measurements": "None of these values has been checked against measurements.", "atoms_in_the_cell": {"Al": 12, "Mg": 3, "O": 51, "Si": 15}, "shows_crystalline_order": false, "formation_energy_ev_per_atom": -2.944, "r2scan_gap_ev": 4.307, "hse06_gap_ev": 5.423, "relaxation": {"converged": true, "steps": 5, "energy_change_ev": -0.086, "largest_force_left_ev_per_angstrom": 0.054}, "structure_from_the_learned_potential": {"cubic_cell_side_angstrom": 10.297, "positions_angstrom": {"Al": [[8.603, 7.537, 3.234], [0.535, 8.915, 3.892], [1.303, 3.509, 6.875], [0.974, 8.103, 0.501], [3.514, 5.747, 3.77], [5.641, 10.25, 1.493], [0.234, 1.54, 9.236], [4.313, 2.561, 6.36], [2.802, 0.844, 0.56], [6.291, 8.738, 5.122], [0.449, 5.727, 4.795], [5.161, 1.271, 8.95]], "Mg": [[3.05, 8.774, 2.701], [9.48, 4.993, 0.625], [7.579, 1.959, 0.823]], "O": [[9.14, 1.624, 3.724], [1.246, 2.489, 2.932], [7.093, 0.672, 2.368], [3.138, 2.443, 1.064], [7.178, 4.42, 3.815], [6.821, 7.612, 3.684], [4.72, 9.375, 4.833], [2.084, 6.123, 4.608], [3.47, 4.661, 9.66], [8.95, 1.106, 7.007], [0.624, 2.219, 5.63], [3.092, 3.886, 6.932], [4.195, 7.196, 2.877], [3.474, 0.534, 9.066], [3.01, 9.214, 6.977], [6.136, 5.83, 1.815], [9.969, 7.269, 4.318], [9.05, 9.27, 3.052], [5.09, 5.601, 7.906], [5.673, 3.097, 5.512], [7.397, 10.06, 4.874], [9.724, 7.157, 7.657], [5.993, 8.531, 1.418], [6.222, 7.743, 6.516], [1.112, 0.812, 0.198], [2.262, 9.4, 4.394], [1.143, 8.676, 2.178], [8.732, 1.376, 9.519], [10.077, 4.24, 4.088], [8.642, 6.083, 2.223], [6.485, 0.735, 7.972], [8.41, 9.288, 8.508], [0.991, 0.382, 7.738], [3.86, 10.164, 1.601], [1.436, 5.66, 8.669], [9.591, 7.654, 10.241], [7.942, 3.812, 1.306], [1.857, 8.793, 9.415], [7.065, 5.269, 6.322], [0.019, 9.92, 5.279], [9.285, 4.912, 9.027], [5.848, 1.166, 0.229], [4.828, 2.853, 8.166], [0.33, 4.982, 6.514], [4.914, 5.46, 4.746], [1.211, 4.246, 0.819], [7.334, 6.869, 8.664], [3.429, 1.184, 5.872], [1.991, 6.668, 0.695], [0.825, 2.873, 8.358], [3.111, 4.448, 2.703]], "Si": [[8.16, 0.285, 3.571], [8.041, 0.525, 8.242], [7.42, 4.954, 2.327], [8.73, 7.741, 8.836], [10.241, 5.649, 8.007], [5.743, 7.296, 2.401], [6.441, 6.401, 7.351], [6.183, 4.566, 5.106], [2.213, 3.392, 1.938], [0.068, 0.74, 6.358], [0.06, 2.675, 4.017], [4.12, 4.372, 8.228], [2.061, 5.337, 10.134], [2.347, 9.802, 8.309], [3.362, 9.883, 5.504]]}}, "structure_relaxed_by_dft": {"cubic_cell_side_angstrom": 10.297, "positions_angstrom": {"Al": [[8.593, 7.55, 3.254], [0.536, 8.924, 3.883], [1.302, 3.518, 6.894], [0.967, 8.085, 0.484], [3.517, 5.745, 3.792], [5.624, 10.257, 1.499], [0.238, 1.551, 9.251], [4.333, 2.549, 6.326], [2.783, 0.85, 0.57], [6.291, 8.733, 5.145], [0.46, 5.743, 4.818], [5.153, 1.255, 8.95]], "Mg": [[3.047, 8.757, 2.676], [9.466, 5.058, 0.597], [7.571, 1.98, 0.821]], "O": [[9.128, 1.637, 3.739], [1.221, 2.478, 2.91], [7.096, 0.69, 2.365], [3.143, 2.445, 1.076], [7.21, 4.415, 3.822], [6.82, 7.612, 3.709], [4.723, 9.354, 4.801], [2.095, 6.142, 4.642], [3.456, 4.641, 9.644], [8.948, 1.106, 7.013], [0.632, 2.228, 5.636], [3.098, 3.874, 6.893], [4.188, 7.19, 2.88], [3.467, 0.524, 9.071], [3.017, 9.198, 6.955], [6.143, 5.826, 1.839], [9.965, 7.28, 4.329], [9.051, 9.286, 3.052], [5.096, 5.576, 7.881], [5.713, 3.098, 5.526], [7.383, 10.07, 4.878], [9.711, 7.145, 7.636], [5.997, 8.544, 1.454], [6.207, 7.76, 6.55], [1.087, 0.844, 0.24], [2.264, 9.406, 4.364], [1.137, 8.662, 2.164], [8.728, 1.37, 9.519], [10.098, 4.252, 4.1], [8.651, 6.105, 2.225], [6.477, 0.71, 7.97], [8.416, 9.273, 8.512], [0.989, 0.385, 7.742], [3.844, 10.159, 1.591], [1.417, 5.671, 8.675], [9.597, 7.6, 10.22], [7.973, 3.833, 1.311], [1.838, 8.798, 9.404], [7.088, 5.301, 6.309], [0.02, 9.926, 5.281], [9.261, 4.911, 9.012], [5.843, 1.173, 0.23], [4.812, 2.831, 8.156], [0.326, 4.978, 6.525], [4.935, 5.449, 4.744], [1.212, 4.252, 0.803], [7.334, 6.851, 8.669], [3.456, 1.164, 5.844], [2.014, 6.668, 0.69], [0.85, 2.872, 8.373], [3.078, 4.444, 2.732]], "Si": [[8.148, 0.294, 3.576], [8.04, 0.519, 8.244], [7.442, 4.966, 2.335], [8.729, 7.718, 8.825], [10.226, 5.645, 8.008], [5.736, 7.291, 2.415], [6.449, 6.402, 7.354], [6.214, 4.572, 5.108], [2.203, 3.398, 1.934], [0.076, 0.74, 6.364], [0.056, 2.683, 4.019], [4.112, 4.355, 8.211], [2.063, 5.343, 10.124], [2.347, 9.793, 8.295], [3.364, 9.858, 5.478]]}}, "run_times": ["a learned potential's quench at 7 K/ps in LAMMPS, 4 melts to a run, 4 runs (400 atoms): 3,449 to 3,938 s each on 4 vCPUs (AMD EPYC, Intel Xeon).", "a learned potential's quench of 6 small cells in LAMMPS (81 atoms): 231 s on 4 vCPUs (AMD EPYC).", "r²SCAN relaxation, 6 runs (81 to 83 atoms): 34 to 61 s each on 16 vCPUs (Intel Xeon).", "r²SCAN single point, 6 runs (81 to 83 atoms): 4 to 12 s each on 16 vCPUs (AMD EPYC, Intel Xeon).", "HSE06 single point, 6 runs (81 to 83 atoms): 19 to 43 s each on 16 vCPUs (Intel Xeon)."]}